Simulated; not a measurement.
{"series": "Diffusion of Zr in place of Si, with one Si vacancy, along grain boundaries of TiSi2 (C54)", "what_changes": "the boundary", "about": "These values are gathered from the members' own records, and the series may have further members that aren't given here. A pair of members is compared in the methods that have both. The methods disagree on it if two put it in opposite orders, each by more than any stated margin, and it's otherwise too close to tell if one is within that margin. Signs are counted likewise. A percentage is null where the mean size is within the margin. Agreement between methods doesn't show that they're right.", "quantities": [{"quantity": "migration barrier in the easiest direction, in eV"}, {"quantity": "segregation energy of the lowest state, in eV (negative where it's bound)", "methods_and_checks": ["r²SCAN forms and saddles in the DFT code, from a learned potential's search, with the other methods as single points on those structures, scaled to their own lattices. They're at 0 K, with one defect in a small periodic cell. Each migration barrier counts from the lowest state in its own cell, so a boundary that binds the mover can have a higher one than the crystal and still carry more. A migration barrier leaves out the cost of forming the defect. Antisites weren't sought beside a guest, while one of the host's own defects stands for any small group that was found with that atom less or more. Too few measurements could be compared to pass or fail our migration barriers in conducting compounds. The mean error of r²SCAN was 1.56 eV for 3 loosely measured activation energies of guests in films of TiN (205% of their size, with all of ours too high). Such measurements disagree widely, and a film may have open gaps between its grains. "], "members": [{"member": "(011) twin boundary", "r²SCAN": -0.89, "PBEsol": -0.99, "RPBE": -0.85}, {"member": "(131) twin boundary", "r²SCAN": -2.21, "PBEsol": -2.08, "RPBE": -1.99}, {"member": "(113) twin boundary", "r²SCAN": -3.36, "PBEsol": -2.79, "RPBE": -2.88}], "agreement": {"margin": 0.05, "all methods": {"on_each_member's_sign": {"agree": 3, "disagree": 0}, "on_each_pair's_order": {"agree": 3, "disagree": 0}}, "PBEsol against r²SCAN": {"on_each_member's_sign": {"agree": 3, "disagree": 0}, "on_each_pair's_order": {"agree": 3, "disagree": 0}, "mean_difference": 0.2, "mean_absolute_difference_as_percent_of_the_mean_size": 12.4, "mean_absolute_difference_in_changes_between_members_as_percent_of_their_mean_size": 27.1}, "RPBE against r²SCAN": {"on_each_member's_sign": {"agree": 3, "disagree": 0}, "on_each_pair's_order": {"agree": 3, "disagree": 0}, "mean_difference": 0.247, "mean_absolute_difference_as_percent_of_the_mean_size": 11.5, "mean_absolute_difference_in_changes_between_members_as_percent_of_their_mean_size": 17.8}}}, {"quantity": "migration barrier in the easiest direction less the perfect crystal's, in eV"}, {"quantity": "activation energy of that mover's dilute flux in the easiest direction less the perfect crystal's, in eV (with the segregation energy counted)"}]}